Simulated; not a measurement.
{"series": "Thermal ALD from TiCl4 and Si2H6", "what_changes": "the film or its face", "about": "These values are gathered from the members' own records, and the series may have further members that aren't given here. A pair of members is compared in the methods that have both. The methods disagree on it if two put it in opposite orders, each by more than any stated margin, and it's otherwise too close to tell if one is within that margin. Signs are counted likewise. A percentage is null where the mean size is within the margin. Agreement between methods doesn't show that they're right.", "quantities": [{"quantity": "the lowest temperature at which the film grows, limited or not, in K", "methods_and_checks": ["Our own mean-field simulations of thermal ALD on one face of the film, every 25 °C from 50 to 650 °C, with rate constants from plane-wave DFT: rev-vdW-DF2's structures and vibrations, and each functional's single points. The model has only the film's own surface and buries free carbon only where a quantity says so, so it can miss the decomposition that ends a real window. It assumes that by-products never return, so that an uphill cycle can run, that a dose of Si or B limits itself, and that just one layer of a compound film can react in a cycle, and mixes freely. It also assumes that H and a co-reactant's own species don't crowd the precursor's, though in DFT's layers they do. Many windows rest on that, so a note gives rev-vdW-DF2's value with shared crowding where it differs. Each cycle has its own list of steps, whose choice can change a carbon-bearing precursor's growth hundreds of times, and decide whether there is any. A full layer can jam, since a step's products need their whole size in it, which can give a false lack of growth. Growth can be very sensitive to those sizes: making one residue 7% smaller cut one cycle's a hundredfold, and giving fragments that differ only in H their own sizes, in place of one, moved some onsets by over 200 K, in several functionals alike. Growth counts as the film's where it's near its composition, the precursor doesn't go on depositing with its residues, and no one foreign solid stays favoured, with over one atom a nm² of its foreign elements on the face, through all the doses (in unlimited growth, the precursor's) of the last cycle, or of most of the last ones where they swing. One usually is after some dose, so a real film may be impure. Growth doesn't count as self-limited where a longer dose of the precursor, or of a co-reactant with Al or Zn, was found to raise the deposit steeply, to several layers. All four functionals put every checked deposition from a halide, a carbonyl or RuO4 too far uphill, by about half of its enthalpy's mean size, so a lack of growth, or etching, may be false even where they agree. This model missed our pass mark against published processes (70% of each outcome right, and temperatures within 50 K, better than guessing their median and 75% in order). So did an earlier version, whose cases guided its changes. It ran at its own doses, on flat faces, and is fitted to no case, but wasn't built blind to any. Growth counted, self-limited or not, at any temperature that the paper tried, unless one foreign solid stayed favoured. The figures are rev-vdW-DF2's. Its new cases are too few for a pass. Of 6 processes that grew the metal, it grew it in 3, but all of those are just old cases with one more dose. In 6 that grew an oxide or a nitride, it grew no metal, but nothing else either. For 7 precursors, its temperatures of decomposition were a mean 219 K from the published ones (42% of the absolute temperature; +162 K with its sign), or 120 K (23%; +40 K) if their carbon can become graphite, against 85 K for guessing their median. Many of the published ones are only upper bounds, and one is disputed. On the old cases, which are no test of the changes, it grew the metal in 19 of the 24 that did (RPBE in 4, and rev-vdW-DF2 in 2 if every adsorbate crowds every other), and wrongly in 3 of the 11 that didn't. It was off by 78 K (16%; +58 K) in 18 lowest reported temperatures of growth, against 47 K for guessing, and by 267 K (50%; +255 K) in 8 of decomposition, or 126 K (24%; +37 K) with graphite, against 86 K. Temperatures outside 50 to 650 °C count as those ends, and without graphite 9 of the 15 precursors didn't decompose below 650 °C. Most of the processes that grew the metal burn the ligands of Ru, Rh or Ir, and none confirms the model's growth from a chloride, or of a silicide or an aluminide. The model also missed our pass mark on published processes for Co, Cu, Ni, Pt, W and four nitrides, with no silicide or aluminide among them. They were listed beforehand, but the model was then changed after runs on closely related cycles, and a few weren't calculated. In rev-vdW-DF2 it grew the metal in 13 of 15 that did (7 if every adsorbate crowds every other, and 4 in RPBE), though two of those were only a Cu precursor's own decomposition. The count stayed at 13 until more of nitrogen's steps were added, which made it 14, but that came after these results had been seen, so the gain is no test. It grew the metal in just 2 of 12 more that had been set aside as poorer tests. It grew a conducting nitride in 2 of 10 that did, and only from 450 °C. Of 28 that gave an oxide, another nitride or nothing, it wrongly grew the conductor in 11 (4 with that crowding), and nothing in 14. With O₂ or O₃ as the only co-reactant, all 12 processes of Co, Cu, Ni and W really gave oxides, but it gave the metal in 7. It was off by a mean 122 K (23% of the absolute temperature; +89 K with its sign) in 11 lowest reported temperatures of growth, most of all on the nitrides, against 79 K for guessing their median. In 11 temperatures of decomposition, many only bounds and none on Cu or Ni, it was off by 264 K (51%; +264 K), or 135 K (26%; +84 K) with graphite, against 66 K. Those figures count as 650 °C the 2 that didn't grow below that, and the 7 that didn't decompose (1 with graphite)."], "members": [{"member": "C49-TiSi₂(021)", "note": "None up to 923 K in RPBE. With shared crowding, 648 K. ", "rev-vdW-DF2": 548.0, "r²SCAN+rVV10": 623.0, "optB88-vdW": 523.0}, {"member": "C54-TiSi₂(111)", "note": "None up to 923 K in r²SCAN+rVV10, optB88-vdW and RPBE. With shared crowding, none. Up to 400 °C the film is etched as TiCl3 in only some functionals (400 °C in r²SCAN+rVV10), so that may be their error. Near or below the simulated amounts of Si*, DFT's layers rebuild the face or react, so their saturation is unsure, and a real face may go on reacting.", "rev-vdW-DF2": 598.0}, {"member": "C54-TiSi₂(131)", "note": "None up to 923 K in r²SCAN+rVV10 and optB88-vdW. With shared crowding, 673 K. Whether the film grows up to 400 °C in rev-vdW-DF2 is reversed if a metal atom can join or leave the film with one halogen, as at a kink. Near or below the simulated amounts of Si*, DFT's layers rebuild the face or react, so their saturation is unsure, and a real face may go on reacting.", "rev-vdW-DF2": 698.0, "RPBE": 623.0}, {"member": "TiSi(210)", "note": "None up to 923 K in rev-vdW-DF2, r²SCAN+rVV10, optB88-vdW and RPBE. "}, {"member": "Ti₅Si₃(0001)", "note": "None up to 923 K in rev-vdW-DF2, r²SCAN+rVV10, optB88-vdW and RPBE. TiCl3 leaves as fast as its vapour pressure in the model allows at 200 to 225 °C in r²SCAN+rVV10. That rate is an upper bound, and the pressure can be several powers of ten off, so any etching, onset or end of growth there is unsure. Up to 400 °C the film is etched as TiCl3 in only some functionals (325 to 400 °C in RPBE), so that may be their error."}]}, {"quantity": "the width of the film's window of self-limited growth up to 400 °C, in K (25 for each temperature in it)", "methods_and_checks": ["Our own mean-field simulations of thermal ALD on one face of the film, every 25 °C from 50 to 650 °C, with rate constants from plane-wave DFT: rev-vdW-DF2's structures and vibrations, and each functional's single points. The model has only the film's own surface and buries free carbon only where a quantity says so, so it can miss the decomposition that ends a real window. It assumes that by-products never return, so that an uphill cycle can run, that a dose of Si or B limits itself, and that just one layer of a compound film can react in a cycle, and mixes freely. It also assumes that H and a co-reactant's own species don't crowd the precursor's, though in DFT's layers they do. Many windows rest on that, so a note gives rev-vdW-DF2's value with shared crowding where it differs. Each cycle has its own list of steps, whose choice can change a carbon-bearing precursor's growth hundreds of times, and decide whether there is any. A full layer can jam, since a step's products need their whole size in it, which can give a false lack of growth. Growth can be very sensitive to those sizes: making one residue 7% smaller cut one cycle's a hundredfold, and giving fragments that differ only in H their own sizes, in place of one, moved some onsets by over 200 K, in several functionals alike. Growth counts as the film's where it's near its composition, the precursor doesn't go on depositing with its residues, and no one foreign solid stays favoured, with over one atom a nm² of its foreign elements on the face, through all the doses (in unlimited growth, the precursor's) of the last cycle, or of most of the last ones where they swing. One usually is after some dose, so a real film may be impure. Growth doesn't count as self-limited where a longer dose of the precursor, or of a co-reactant with Al or Zn, was found to raise the deposit steeply, to several layers. All four functionals put every checked deposition from a halide, a carbonyl or RuO4 too far uphill, by about half of its enthalpy's mean size, so a lack of growth, or etching, may be false even where they agree. This model missed our pass mark against published processes (70% of each outcome right, and temperatures within 50 K, better than guessing their median and 75% in order). So did an earlier version, whose cases guided its changes. It ran at its own doses, on flat faces, and is fitted to no case, but wasn't built blind to any. Growth counted, self-limited or not, at any temperature that the paper tried, unless one foreign solid stayed favoured. The figures are rev-vdW-DF2's. Its new cases are too few for a pass. Of 6 processes that grew the metal, it grew it in 3, but all of those are just old cases with one more dose. In 6 that grew an oxide or a nitride, it grew no metal, but nothing else either. For 7 precursors, its temperatures of decomposition were a mean 219 K from the published ones (42% of the absolute temperature; +162 K with its sign), or 120 K (23%; +40 K) if their carbon can become graphite, against 85 K for guessing their median. Many of the published ones are only upper bounds, and one is disputed. On the old cases, which are no test of the changes, it grew the metal in 19 of the 24 that did (RPBE in 4, and rev-vdW-DF2 in 2 if every adsorbate crowds every other), and wrongly in 3 of the 11 that didn't. It was off by 78 K (16%; +58 K) in 18 lowest reported temperatures of growth, against 47 K for guessing, and by 267 K (50%; +255 K) in 8 of decomposition, or 126 K (24%; +37 K) with graphite, against 86 K. Temperatures outside 50 to 650 °C count as those ends, and without graphite 9 of the 15 precursors didn't decompose below 650 °C. Most of the processes that grew the metal burn the ligands of Ru, Rh or Ir, and none confirms the model's growth from a chloride, or of a silicide or an aluminide. The model also missed our pass mark on published processes for Co, Cu, Ni, Pt, W and four nitrides, with no silicide or aluminide among them. They were listed beforehand, but the model was then changed after runs on closely related cycles, and a few weren't calculated. In rev-vdW-DF2 it grew the metal in 13 of 15 that did (7 if every adsorbate crowds every other, and 4 in RPBE), though two of those were only a Cu precursor's own decomposition. The count stayed at 13 until more of nitrogen's steps were added, which made it 14, but that came after these results had been seen, so the gain is no test. It grew the metal in just 2 of 12 more that had been set aside as poorer tests. It grew a conducting nitride in 2 of 10 that did, and only from 450 °C. Of 28 that gave an oxide, another nitride or nothing, it wrongly grew the conductor in 11 (4 with that crowding), and nothing in 14. With O₂ or O₃ as the only co-reactant, all 12 processes of Co, Cu, Ni and W really gave oxides, but it gave the metal in 7. It was off by a mean 122 K (23% of the absolute temperature; +89 K with its sign) in 11 lowest reported temperatures of growth, most of all on the nitrides, against 79 K for guessing their median. In 11 temperatures of decomposition, many only bounds and none on Cu or Ni, it was off by 264 K (51%; +264 K), or 135 K (26%; +84 K) with graphite, against 66 K. Those figures count as 650 °C the 2 that didn't grow below that, and the 7 that didn't decompose (1 with graphite)."], "members": [{"member": "C49-TiSi₂(021)", "note": "With shared crowding, 50 K. ", "RPBE": 0.0}, {"member": "C54-TiSi₂(111)", "note": "With shared crowding, 0 K. Up to 400 °C the film is etched as TiCl3 in only some functionals (400 °C in r²SCAN+rVV10), so that may be their error. Near or below the simulated amounts of Si*, DFT's layers rebuild the face or react, so their saturation is unsure, and a real face may go on reacting.", "r²SCAN+rVV10": 0.0, "optB88-vdW": 0.0, "RPBE": 0.0}, {"member": "C54-TiSi₂(131)", "note": "With shared crowding, 25 K. Whether the film grows up to 400 °C in rev-vdW-DF2 is reversed if a metal atom can join or leave the film with one halogen, as at a kink. Near or below the simulated amounts of Si*, DFT's layers rebuild the face or react, so their saturation is unsure, and a real face may go on reacting.", "rev-vdW-DF2": 0.0, "r²SCAN+rVV10": 0.0, "optB88-vdW": 0.0}, {"member": "TiSi(210)", "rev-vdW-DF2": 0.0, "r²SCAN+rVV10": 0.0, "optB88-vdW": 0.0, "RPBE": 0.0}, {"member": "Ti₅Si₃(0001)", "note": "TiCl3 leaves as fast as its vapour pressure in the model allows at 200 to 225 °C in r²SCAN+rVV10. That rate is an upper bound, and the pressure can be several powers of ten off, so any etching, onset or end of growth there is unsure. Up to 400 °C the film is etched as TiCl3 in only some functionals (325 to 400 °C in RPBE), so that may be their error.", "rev-vdW-DF2": 0.0, "r²SCAN+rVV10": 0.0, "optB88-vdW": 0.0, "RPBE": 0.0}]}]}